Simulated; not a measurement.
{"series": "Re in place of Ru at the dislocations of Ru", "what_changes": "the dislocation", "about": "These values are gathered from the members' own records, and the series may have further members that aren't given here. A pair of members is compared in the methods that have both. The methods disagree on it if two put it in opposite orders, each by more than any stated margin, and it's otherwise too close to tell if one is within that margin. Signs are counted likewise. A percentage is null where the mean size is within the margin. Agreement between methods doesn't show that they're right.", "quantities": [{"quantity": "the binding energy at the best place found, in eV (positive for attraction)", "methods_and_checks": ["Plane-wave PAW DFT, on periodic arrays of dislocations 1 to 4 nm apart. PBEsol relaxed the structures, or RPBE those of Fe, Co and Ni, and the other methods are single points. This kind of calculation narrowly missed its check against measurements. r²SCAN gave 9 of 13 bindings within a factor of 1.5 (median error 18%), while H in Al, N in Fe, O in Ta and Ag in Al were 36 to 70% too weak. Differences between like cases had 13 of 16 signs right, but a median error of 53%, where 50% was allowed. That covers only the hosts Al, Fe, Ni, Cu, Ag, Ta and W."], "members": [{"member": "basal ⟨a⟩ edge dislocation", "PBEsol": 0.14, "r²SCAN": 0.14, "RPBE": 0.11}, {"member": "prismatic ⟨a⟩ edge dislocation", "r²SCAN": 0.18, "RPBE": 0.14}]}]}